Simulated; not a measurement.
{"property": "the segregation of a surface solute to a step, and its effect on the step's energy", "crystal": "hcp Ru", "terrace": "(0001)", "step": "the B step (close-packed, with a triangular microfacet)", "guest": "Mn", "series": ["Solutes at the B step (close-packed, with a triangular microfacet) on Ru(0001), by the guest", "Mn as a solute at steps, by the surface and its step"], "method": "Plane-wave PAW DFT in VASP 6.6.1, in r²SCAN+rVV10, PBEsol and RPBE, with the datasets Mn_pv and Ru (made for PBE), a cutoff of 400 eV and 0.3 eV of first-order Methfessel–Paxton smearing, from which the energies are extrapolated to none. In rVV10, b is 11.95. PBEsol relaxed the atoms, keeping their symmetry, until no force passed 0.020 eV/Å, with rough real-space projectors and 5 k-points in the whole zone. Each method's energy is a single point on that structure, stretched to the method's own bulk lattice, on 9 k-points in PBEsol and as dense a mesh in the others. The guest began with 8 μB (shared over all its dataset's valence electrons) in every run, with collinear spins, from a density without spin. The guest's moment is that within its PAW sphere. There is no spin–orbit, zero-point or thermal term. No reconstruction was tried, though some real faces and edges have one. The slab is a (01-19) vicinal face of 138 atoms, about 5 layers thick with its lowest 69 atoms held, whose terraces are 10.5 Å wide on average, between A and B steps in turn. It has one guest in each 8.1 Å along the steps. All sites share that cell and k-mesh, and the single points have a dipole correction.", "definitions": "The guest took the place of one Ru atom in the top layer: in the terrace's middle, in the step's edge, or in its foot, which is the lower terrace's first bare row. It was also added against the step, where the next row would begin, and in each sort of hollow in the terrace's middle. Those slabs have one more Ru atom, which is counted at the bulk metal's energy, as if it came from a kink. Deeper sites, kinks and pairs of guests weren't tried, and any of them may lie lower. The binding is the lowest energy in the terrace's middle less the lowest at the step, so a positive one means that the guest gathers at steps. The ratio of occupancies is the Boltzmann factor of that alone, for dilute guests in equilibrium. The change in the step's energy is for moving one guest from the terraces to each 8.1 Å of step. Distances are PBEsol's, with the edge and the terrace's plane taken at the unrelaxed sites, and neighbours' coordinates are along the step, across it towards the lower terrace, and up from the terrace. A change in the work function is from the clean slab's, is converged only to about 0.04 eV, and is left out where a run's density hadn't settled enough for that.", "known_errors": "This method missed our check against 30 observations of whether a guest gathers at steps, which asked it to beat always guessing steps. The sign of r²SCAN+rVV10's binding was right in 27 of the 29 that it was run on, and PBEsol's and RPBE's in 28 of 30, exactly as many as by that guess. Every wrong sign was that of a binding within about 0.06 eV of zero, and r²SCAN+rVV10's for Fe in Pt compared unlike magnetic states. The test is weak: only two of the observed guests stay on terraces, several were seen as rows and not as single atoms, and it doesn't test the binding's size. Those counts are for our usual k-mesh. On a denser one, r²SCAN+rVV10's binding of S on Cu(100) goes from just under zero to 0.02 eV, which makes that sign wrong too. The cell's size is the largest numerical error that we found. In PBEsol tests of guests on Cu, Mo and Ru, terraces about 1.5 times as wide moved the binding by 0.01 to 0.12 eV, which is 5 to 40% of those over 0.1 eV. From five to seven layers, that of Cu in Mo ranged from 0.30 to 0.35 eV. From five to eight, that of In in Cu fell from 0.13 to 0.09 eV, though on a denser k-mesh only from 0.11 to 0.10. Denser meshes moved four guests' bindings by at most 0.02 eV (17%), but that of S on a thinner slab of Cu(100) from 0.03 to 0.06 eV. For 40 guests on Cu and Ag that we chose for their sensitivity to the mesh, one 1.4 times as dense each way as our usual one moved the bindings by a median of 0.03 eV and by at most 0.05 eV, and those over 0.1 eV by 4 to 30%. On Al, a mesh 1.7 times as dense each way as our usual one moved them by up to 0.05 eV, which took that of Ag from 0.25 to 0.20 eV (20%). Relaxing in each method moved those of In and O on Cu, which have no spin, by under 0.01 eV (5%). In r²SCAN+rVV10 it lowered that of Mo in Cu, whose moment differs between methods, by 0.03 eV (19%). Randomly moved starts found no lower site in four cases.", "binding_to_the_step_eV": {"r²SCAN+rVV10": 0.19, "PBEsol": 0.15, "RPBE": 0.12}, "agreement": "The methods agree on its sign, and their range is 44% of their mean.", "energies_relative_to_that_in_the_terrace_eV": {"in the edge": {"r²SCAN+rVV10": -0.19, "PBEsol": -0.15, "RPBE": -0.12}, "in the foot": {"r²SCAN+rVV10": 0.47, "PBEsol": 0.14, "RPBE": 0.25}, "added against the step": {"r²SCAN+rVV10": 0.09, "PBEsol": 0.17, "RPBE": 0.14}, "added on the terrace": {"r²SCAN+rVV10": 0.66, "PBEsol": 0.86, "RPBE": 0.68}}, "lowest_at_the_step": {"r²SCAN+rVV10": "in the edge", "PBEsol": "in the edge", "RPBE": "in the edge"}, "check_of_the_k_mesh": "On the relaxations' mesh, which is about 1.5 times as coarse each way, PBEsol's binding changes by -3 meV (2%), and its energies relative to the terrace by up to 15 meV. The values' own mesh usually errs by much less.", "log10_of_the_ratio_of_the_best_step_site's_occupancy_to_the_best_terrace_site's": {"25 °C": {"r²SCAN+rVV10": 3.2, "PBEsol": 2.6, "RPBE": 2.1}, "200 °C": {"r²SCAN+rVV10": 2.0, "PBEsol": 1.6, "RPBE": 1.3}, "400 °C": {"r²SCAN+rVV10": 1.4, "PBEsol": 1.1, "RPBE": 0.9}}, "change_in_the_step's_energy_at_this_coverage_meV_per_ang": {"r²SCAN+rVV10": -24, "PBEsol": -19, "RPBE": -15}, "clean_A_and_B_steps_mean_energy_from_thicker_slabs_meV_per_ang": {"r²SCAN+rVV10": 229, "PBEsol": 230, "RPBE": 187}, "second_start_of_the_spin": "Where the guest kept a moment in r²SCAN+rVV10, that method began again from PBEsol's magnetic state, and the lower end counts. The two ends agreed within 0.01 eV.", "sites": [{"site": 1, "place": "in the terrace", "nearest_atoms": "3 Ru beneath the surface at 2.58 to 2.59 Å and 6 Ru of the terrace at 2.71 to 2.72 Å", "above_the_terrace's_plane_ang": -0.04, "energy_relative_to_that_in_the_terrace_eV": {"r²SCAN+rVV10": 0.0, "PBEsol": 0.0, "RPBE": 0.0}, "change_in_the_work_function_eV": {"PBEsol": -0.01}, "moment_muB": {"r²SCAN+rVV10": 3.8, "PBEsol": 3.1, "RPBE": 3.4}, "neighbours_from_the_guest_ang": ["Ru 0.00 -1.54 -2.06", "Ru 1.34 0.77 -2.08", "Ru -1.34 0.77 -2.08", "Ru 1.36 -2.35 -0.02", "Ru -1.36 -2.35 -0.02", "Ru 1.35 2.36 -0.06", "Ru 2.72 -0.01 -0.03", "Ru -2.72 -0.01 -0.03", "Ru -1.35 2.36 -0.06"]}, {"site": 2, "place": "in the edge", "nearest_atoms": "1 Ru beneath the surface at 2.52 Å, 2 Ru of the foot at 2.57 Å, 2 Ru of the terrace at 2.66 Å and 2 Ru of the edge at 2.71 Å", "beyond_the_edge_ang": -0.07, "above_the_edge_ang": -0.09, "energy_relative_to_that_in_the_terrace_eV": {"r²SCAN+rVV10": -0.19, "PBEsol": -0.15, "RPBE": -0.12}, "change_in_the_work_function_eV": {"PBEsol": -0.03}, "moment_muB": {"r²SCAN+rVV10": 3.9, "PBEsol": 3.3, "RPBE": 3.5}, "neighbours_from_the_guest_ang": ["Ru 0.00 -1.48 -2.04", "Ru 1.34 0.88 -2.02", "Ru -1.34 0.88 -2.02", "Ru 1.36 -2.29 0.01", "Ru -1.36 -2.29 0.01", "Ru 2.71 -0.05 -0.03", "Ru -2.71 -0.05 -0.03"]}, {"site": 3, "place": "in the foot", "nearest_atoms": "2 Ru of the edge at 2.51 Å, 5 Ru beneath the surface at 2.59 to 2.69 Å, 2 Ru of the terrace at 2.68 Å and 2 Ru of the foot at 2.69 Å", "beyond_the_edge_ang": 0.78, "above_the_edge_ang": -2.13, "energy_relative_to_that_in_the_terrace_eV": {"r²SCAN+rVV10": 0.47, "PBEsol": 0.14, "RPBE": 0.25}, "change_in_the_work_function_eV": {"PBEsol": -0.01}, "moment_muB": {"r²SCAN+rVV10": 3.2, "PBEsol": 1.9, "RPBE": 2.6}, "neighbours_from_the_guest_ang": ["Ru -1.32 -0.85 1.97", "Ru 1.32 -0.85 1.97", "Ru 0.00 1.54 -2.08", "Ru -1.34 -0.76 -2.11", "Ru 1.34 -0.76 -2.11", "Ru -1.34 2.33 -0.04", "Ru 1.34 2.33 -0.04", "Ru 2.69 0.04 0.03", "Ru -2.69 0.04 0.03", "Ru -1.34 -2.34 -0.01", "Ru 1.34 -2.34 -0.01"]}, {"site": 4, "place": "added against the step", "nearest_atoms": "1 Ru of the foot at 2.44 Å, 2 Ru of the terrace at 2.54 Å and 2 Ru of the edge at 2.70 Å", "beyond_the_edge_ang": 2.25, "above_the_edge_ang": -0.21, "energy_relative_to_that_in_the_terrace_eV": {"r²SCAN+rVV10": 0.09, "PBEsol": 0.17, "RPBE": 0.14}, "change_in_the_work_function_eV": {"PBEsol": -0.08}, "moment_muB": {"r²SCAN+rVV10": 4.0, "PBEsol": 3.5, "RPBE": 3.7}, "neighbours_from_the_guest_ang": ["Ru 0.00 -1.48 -1.93", "Ru 1.38 0.90 -1.94", "Ru -1.38 0.90 -1.94", "Ru 1.35 -2.33 0.11", "Ru -1.35 -2.33 0.11"]}, {"site": 5, "place": "added on the terrace, in an hcp hollow", "nearest_atoms": "3 Ru of the terrace at 2.46 Å", "above_the_terrace's_plane_ang": 1.83, "energy_relative_to_that_in_the_terrace_eV": {"r²SCAN+rVV10": 0.66, "PBEsol": 0.86, "RPBE": 0.68}, "change_in_the_work_function_eV": {"PBEsol": -0.26}, "moment_muB": {"r²SCAN+rVV10": 4.1, "PBEsol": 3.7, "RPBE": 3.8}, "neighbours_from_the_guest_ang": ["Ru 0.00 -1.61 -1.86", "Ru 1.39 0.80 -1.88", "Ru -1.39 0.80 -1.88"]}, {"site": 6, "place": "added on the terrace, in an fcc hollow", "nearest_atoms": "3 Ru of the terrace at 2.51 to 2.52 Å", "above_the_terrace's_plane_ang": 1.91, "energy_above_this_place's_lowest_in_the_relaxations_eV": {"PBEsol": 0.16}, "moment_muB": {"PBEsol": 3.9}}], "clean_slab_in_PBEsol": {"work_function_eV": 4.86, "atom_of_the_terrace": {"neighbours_within_3.1_ang": 9, "filled_d_states'_centre_relative_to_the_Fermi_level_eV": -2.71}, "atom_of_the_foot": {"neighbours_within_3.1_ang": 11, "filled_d_states'_centre_relative_to_the_Fermi_level_eV": -3.09}, "atom_of_the_edge": {"neighbours_within_3.1_ang": 7, "filled_d_states'_centre_relative_to_the_Fermi_level_eV": -2.6}}, "bulk_lattices_ang": {"r²SCAN+rVV10": {"a": 2.701, "c": 4.253}, "PBEsol": {"a": 2.687, "c": 4.235}, "RPBE": {"a": 2.728, "c": 4.299}}, "doubts": ["Some of these results are doubtful; see the notes after them."], "failures": ["There is no result for a second start of the guest's spin in r²SCAN+rVV10. Its self-consistent calculation in r²SCAN+rVV10 didn't converge."], "notes_on_the_results": {"doubts": ["The single points leave forces of up to 0.88 eV/Å in r²SCAN+rVV10 and 0.39 eV/Å in RPBE, so relaxing further in those methods would change the energy more than usual.", "In r²SCAN+rVV10 the guest's moment differs by up to 1.3 μB from that with which its site was relaxed, so the structure may not suit that state.", "In r²SCAN+rVV10 the host itself takes up moments whose sizes add up to as much as 5 μB, so that method's values are for a magnetised slab."]}, "run_times": ["r²SCAN+rVV10 fit of a bulk lattice, in VASP (2 atoms): 517 s on 16 vCPUs (AMD EPYC).", "PBEsol fit of a bulk lattice, in VASP (2 atoms): 189 s on 16 vCPUs (AMD EPYC).", "RPBE fit of a bulk lattice, in VASP (2 atoms): 158 s on 16 vCPUs (AMD EPYC).", "PBEsol relaxation of a slab, in VASP, 10 runs (46 to 139 atoms): 730 to 8,461 s each on 32 vCPUs (AMD EPYC, Intel Xeon).", "PBEsol single point of a slab, in VASP, 10 runs (138 to 139 atoms): 2,370 to 5,599 s each on 32 vCPUs (AMD EPYC, Intel Xeon).", "r²SCAN+rVV10 single point of a slab, in VASP, 15 runs (138 to 139 atoms): 8,513 to 18,209 s each on 32 vCPUs (AMD EPYC).", "RPBE single point of a slab, in VASP, 8 runs (138 to 139 atoms): 3,466 to 7,118 s each on 32 vCPUs (AMD EPYC).", "single point of a slab in VASP, with no result: 32,558 s on 32 vCPUs (AMD EPYC)."]}